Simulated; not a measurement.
{"series": "Defects on a site of Zn in zinc-blende ZnS, at the charge +1", "what_changes": "the guest", "about": "These values are gathered from the members' own records, and the series may have further members that aren't given here. A pair of members is compared in the methods that have both. The methods disagree on it if two put it in opposite orders, each by more than any stated margin, and it's otherwise too close to tell if one is within that margin. Signs are counted likewise. A percentage is null where the mean size is within the margin. Agreement between methods doesn't show that they're right.", "quantities": [{"quantity": "the relaxation volume with the Fermi level tied to the conduction band's edge, in Å³", "methods_and_checks": ["Plane-wave PAW DFT, from supercells' stresses, with each method on its own lattice. Against measurements, and as a share of their mean size, HSE06 missed the volumes of 12 dopants in Si, Ge, GaAs and diamond by 20% on average, the pressure shifts of 16 levels in Si, Ge, GaAs and InP by 19%, and the traceless dipoles of 6 defects in Si and diamond by 26%, with every clear sign right. Most of those levels' shifts are largely the band's own. No other host was checked, and so no oxide or nitride."], "members": [{"member": "Ag on a site of Zn", "HSE06": 18.2, "DD-r²SCAN": 18.0, "r²SCAN": 16.6}, {"member": "Al on a site of Zn", "HSE06": 12.2, "DD-r²SCAN": 12.4, "r²SCAN": 12.5}, {"member": "Au on a site of Zn", "HSE06": 17.6, "DD-r²SCAN": 17.4, "r²SCAN": 16.4}, {"member": "Cr on a site of Zn", "HSE06": 13.7, "DD-r²SCAN": 14.0, "r²SCAN": 13.1}, {"member": "Ge on a site of Zn", "HSE06": 20.3, "DD-r²SCAN": 20.0, "r²SCAN": 20.2}, {"member": "Pb on a site of Zn", "HSE06": 32.2, "DD-r²SCAN": 31.8, "r²SCAN": 32.2}, {"member": "S on a site of Zn", "HSE06": 26.4, "DD-r²SCAN": 25.4, "r²SCAN": 24.5}, {"member": "Sc on a site of Zn", "HSE06": 22.9, "DD-r²SCAN": 23.0, "r²SCAN": 22.8}, {"member": "Sn on a site of Zn", "HSE06": 29.0, "DD-r²SCAN": 28.7, "r²SCAN": 28.9}, {"member": "Ti on a site of Zn", "HSE06": 18.4, "DD-r²SCAN": 18.6, "r²SCAN": 18.1}, {"member": "vanadium on a site of Zn", "HSE06": 15.2, "DD-r²SCAN": 15.5, "r²SCAN": 14.7}], "agreement": {"margin": 0.7, "all methods": {"on_each_member's_sign": {"agree": 11, "disagree": 0}, "on_each_pair's_order": {"agree": 52, "disagree": 0, "too_close_to_tell": 3}}, "DD-r²SCAN against HSE06": {"on_each_member's_sign": {"agree": 11, "disagree": 0}, "on_each_pair's_order": {"agree": 53, "disagree": 0, "too_close_to_tell": 2}, "mean_difference": -0.118, "mean_absolute_difference_as_percent_of_the_mean_size": 1.5, "mean_absolute_difference_in_changes_between_members_as_percent_of_their_mean_size": 5.8}, "r²SCAN against HSE06": {"on_each_member's_sign": {"agree": 11, "disagree": 0}, "on_each_pair's_order": {"agree": 52, "disagree": 0, "too_close_to_tell": 3}, "mean_difference": -0.555, "mean_absolute_difference_as_percent_of_the_mean_size": 3.0, "mean_absolute_difference_in_changes_between_members_as_percent_of_their_mean_size": 10.7}}}]}